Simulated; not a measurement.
{"formula": "Rb8Sb2Po", "space_group": "Immm", "property": "Bader charges", "method": {"name": "r²SCAN+rVV10, with Bader's analysis of the density", "program": "our DFT code", "known_error": "In our tests on over 100 crystals, our DFT code's and VASP's mean charges of an element differed by 0.01 e in the median, and by about 0.3 e at most, in perchlorates, where our DFT code's match a calculation with all the electrons."}, "notes": ["A Bader charge is not an oxidation state: in a salt it's usually smaller, and in an alloy it also counts how the atoms share the space.", "Our own script averages the atoms' charges, and gives any maximum of the density on a bond between two like atoms of a non-metal or metalloid to those atoms.", "The values leave out spin–orbit coupling.", "The remaining notes are on the crystal's structure and ground state.", "Nearly all the compounds of Po from which the hull is built are copies of like elements' compounds, so a missing competing phase is likelier than usual.", "Without spin–orbit coupling, a narrow gap in r²SCAN+rVV10 of a compound of Sb, Te, Hg or Tl can be too wide as well as too narrow."], "values": {"mean_charges_e": {"Rb": 0.69, "Sb": -2.01, "Po": -1.51}, "mean_basin_volumes_Å3": {"Rb": 33.1, "Sb": 73.7, "Po": 75.0}}, "structure": {"cell": {"a": 6.101, "b": 8.853, "c": 18.395}, "sites": [["Rb", "4g", 0, 0.2845, 0], ["Rb", "4i", 0, 0, 0.1768], ["Rb", "8l", 0, 0.2319, 0.3443], ["Sb", "4j", 0.5, 0, 0.319], ["Po", "2b", 0, 0.5, 0.5]], "relaxed_in": "r²SCAN+rVV10", "starting_structure": "a guess, made by putting other elements into another crystal's structure, with its cell estimated from like compounds, by learned potentials and a fit to DFT's volumes"}, "ground_state": {"method": "r²SCAN+rVV10", "program": "our DFT code", "energy_above_hull_meV_per_atom": 0, "magnetic_order": "none"}, "run_times": {"this_property": ["Our DFT code, r²SCAN+rVV10 single point with Bader charges (11 atoms, 72 k-points): 48 s on 4 vCPUs (Intel Xeon)."]}}